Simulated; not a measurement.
{"material": "I4/mcm CoSn₂(110) on Pnma Ca₂Si(001)", "family": "metals on semiconductors and insulators", "design": {"substrate": "Ca2Si", "film": "CoSn2", "fit": 1}, "method": "One abrupt interface between two stoichiometric slabs in vacuum, at 0 K, with the film strained to the substrate. Indices are on the axes of each space group's standard setting. Each crystal was relaxed beforehand in r²SCAN+rVV10 in VASP. The learned potential PET-MAD ranked its faces and endings, and with D3 chose the arrangement, and but for magnetic metals and some other magnets set the film's thinning and inner displacements and each slab's far face, which DFT holds as they are. r²SCAN+rVV10 in our DFT code (PAW, 480 eV, dipole correction) relaxed up to 6 Å on each side of the interface, and the same atoms of each slab alone, for up to three pairs of endings. The values are those of the pair with the highest work of separation less the cost of its two cuts, which is the potential's less what the bare slabs gain in DFT. Band edges are those of the unstrained bulk crystals in HSE06, plus any spin–orbit shift from r²SCAN in VASP, lined up by the atoms' potentials in each slab's middle, and followed to the interface along any field there.", "check_against_measurements": {"summary": "The barriers were compared with published measurements on 249 pairs, whatever face was measured and with a pair's two barriers related by its measured gap, and were 0.45 eV off for electrons and 0.53 for holes (root mean square), with the largest misses on wide gaps. Their differences between two substrates under one metal beat predicting none, though for electrons only narrowly without the gaps of over 5 eV, but those between two metals on one substrate didn't: they were 0.44 eV off against 0.38, though 70% of those measured at 0.2 eV or more had the right sign. The works were compared with those of 62 pairs, mostly from liquid drops on ceramics or glass and then raised by 28% (the median by which the solid metals' calculated surface energies exceed their liquids' measured surface tensions), and were 0.76 J/m² too high on average, most of all on nitrides, SiC and diamond, and their differences were worse than predicting none (1.04 against 0.54 J/m²). The dipole is unchecked. Where two metals' barriers were calculated to differ by 0.65 eV or more, the measured difference was typically a third of that, so a ranking of metals is the calculation's, and may not hold in real contacts. The 25 electron barriers that were calculated at 0.6 eV or less, with 1.5 eV or more for holes, were 0.5 eV too low on average. About a fifth of the library was added after this comparison: most of its magnets, ordered alloys and semimetals, every crystal of over 24 atoms, and those with Pr, Nd or a noble gas. Eleven electron barriers with those metals, seven of them Cr's, were then 0.77 eV off, or 0.43 without Cr on BN, which was 2.2 eV too low. Three more were stopped unfinished.", "properties": {"electron barrier": {"bar": "missed, with an error in a change of substrate of 0.63 eV, against a bar of 0.40 and 1.31 for predicting no change", "least_change_taken_as_resolved": "0.65 eV"}, "hole barrier": {"bar": "missed, with an error in a change of substrate of 0.80 eV, against a bar of 0.40 and 1.71 for predicting no change", "least_change_taken_as_resolved": "0.8 eV"}}, "failed": {"a barrier's change between two metals on one substrate": "an error of 0.44 eV, against a bar of 0.40 and 0.38 for predicting no change", "work of separation": "an error in a change of 1.04 J/m², against a bar of 0.45 and 0.54 for predicting no change"}}, "known_limit": "Against measurements of liquid metals on crystals with a gap, this method's works of separation did worse than predicting no change. They are those of ideal, clean faces, and can be many times the measured ones, above all on diamond, SiC and nitrides.", "warnings": ["Nothing tests how far the two crystals would react in time, or whether this interface could be grown. Other faces, endings or oxygen contents can give very different values."], "caution": "Some of these results are doubtful; see the notes after them.", "substrate": {"formula": "Ca2Si", "space_group": "Pnma", "lattice_lengths_A": [7.59, 4.809, 8.998], "face": "(001)", "cells_in_the_ending": 1, "outer_planes_before_relaxing": "Ca, CaSi at 0.8 Å, CaSi at 2.4 Å", "on_the_relaxed_bare_face": "each element's outermost atom lies at a depth of 0.0 Å for Ca and 0.6 Å for Si", "hse06_gap_eV": 0.68, "r2scan_rvv10_gap_without_spin_orbit_coupling_eV": 0.5, "spin_orbit_coupling_included": false, "bare_ionisation_energy_eV": 2.78, "bare_electron_affinity_eV": 2.1}, "film": {"formula": "CoSn2", "space_group": "I4/mcm", "lattice_lengths_A": [6.29, 6.29, 5.416], "face": "(110)", "cells_in_the_ending": 1, "outer_planes_before_relaxing": "Sn, Co₂ at 0.7 Å, Sn at 1.5 Å, Sn₂ at 3.0 Å", "on_the_relaxed_bare_face": "each element's outermost atom lies at a depth of 0.0 Å for Sn and 0.9 Å for Co", "note": "The lattice lengths are the unstrained crystal's, and the bare levels the strained film's.", "bare_work_function_eV": 4.49}, "fit": "3 cells of CoSn₂(110) on 2 of Ca₂Si(001), with [1-13] along [1-10], in 73.0 Å² and 114 atoms; the film is strained by +4.7% and −3.5% in the plane and −0.1% along its normal", "values": {"electron_barrier_eV": 0.4, "hole_barrier_eV": 0.28, "work_of_separation_J_per_m2": 1.62, "shortest_distance_across_A": 2.23, "interface_dipole_eV": 1.99}, "standard_errors": {}, "definitions": {"electron_barrier_eV": "The substrate's conduction edge less the Fermi level.", "hole_barrier_eV": "The Fermi level less the substrate's valence edge.", "work_of_separation_J_per_m2": "The energy to part the interface into two relaxed slabs, with the film still strained.", "shortest_distance_across_A": "The shortest distance between an atom of the substrate and one of the film.", "interface_dipole_eV": "How far joining raises the film's levels against the substrate's, from where a common vacuum level puts them."}, "search": ["the learned potential PET-MAD, with D3's dispersion, relaxed 32 placings of 3 pairs of endings, and has a work of separation of 1.70 J/m² for this one", "Ca₂Si ends, before relaxing and in one cell of its face, in Ca, CaSi at 0.8 Å, CaSi at 2.4 Å", "CoSn₂ ends, before relaxing and in one cell of its face, in Sn, Co₂ at 0.7 Å, Sn at 1.5 Å, Sn₂ at 3.0 Å"], "other_endings": ["in the same DFT with CoSn₂ ending in Sn, Sn at 1.5 Å, Co₂ at 2.2 Å, Sn at 3.0 Å (the cut goes through a plane of Sn₂, and leaves it partly filled, with Sn), which ranks 0.12 J/m² behind: electron barrier 0.59 eV, hole barrier 0.08 eV, dipole +1.79 eV and work of separation 1.45 J/m², with a bare work function of 4.49 eV for CoSn₂ and Sn–Si nearest across (its joined cell's furthest atom, of Sn, moved 2.35 Å; less sure, for charge in r²SCAN's own bands, a rearranged joined cell and a rearranged bare slab)", "in the same DFT with CoSn₂ ending in Sn₂, Sn at 1.5 Å, Co₂ at 2.2 Å, Sn at 3.0 Å, which ranks 0.38 J/m² behind: electron barrier 0.63 eV, hole barrier 0.04 eV, dipole +1.75 eV and work of separation 1.22 J/m², with a bare work function of 4.49 eV for CoSn₂ and Sn–Si nearest across (its joined cell's furthest atom, of Sn, moved 1.29 Å; less sure, for charge in r²SCAN's own bands and a rearranged joined cell)"], "bonding": "shortest distance across 2.23 Å (Co–Si, the film's atom first); contacts within 1.17 times their covalent radii and 0.7 Å of both atoms' shortest: Co–Si 2.7 per nm² at 2.23–2.30 Å, Sn–Si 2.7 per nm² at 2.67–2.80 Å, Co–Ca 9.6 per nm² at 2.82–3.48 Å, Sn–Ca 15.1 per nm² at 3.02–3.54 Å", "structure": {"cell_A": [[4.809, 7.59, 0.0], [-4.809, 7.59, 0.0], [0.0, 0.0, 48.0]], "symbols": "Ca Si Ca Ca Si Ca Ca Si Ca Ca Si Ca Ca Si Ca Ca Si Ca Ca Si Ca Ca Si Ca Ca Si Ca Ca Si Ca Ca Si Ca Ca Si Ca Ca Si Ca Ca Si Ca Ca Si Ca Ca Si Ca Ca Si Ca Ca Si Ca Ca Si Ca Ca Si Ca Sn Sn Sn Co Co Sn Sn Sn Sn Co Co Sn Sn Sn Sn Co Co Sn Sn Sn Sn Co Co Sn Sn Sn Sn Co Co Sn Sn Sn Sn Co Co Sn Sn Sn Sn Co Co Sn Sn Sn Sn Co Co Sn Sn Sn Sn Co Co Sn", "substrate_atoms": 60, "positions_from_the_learned_potential_A": [[-1.2, 11.13, 6.85], [1.2, 1.94, 7.47], [1.19, 6.58, 7.49], [-1.2, 8.66, 8.96], [-1.21, 13.27, 9.12], [1.2, 3.68, 9.87], [1.21, 7.48, 11.14], [-1.2, 9.51, 11.81], [-1.2, 12.56, 12.07], [1.2, 2.62, 13.42], [1.2, 5.67, 13.68], [-1.2, 7.74, 14.35], [-1.2, 11.53, 15.64], [-3.61, 9.46, 16.31], [1.2, 6.42, 16.57], [-1.2, 8.76, 17.92], [3.61, 5.72, 18.18], [1.2, 3.65, 18.85], [1.2, 7.44, 20.14], [-1.2, 9.51, 20.81], [-1.2, 12.56, 21.07], [1.2, 2.62, 22.42], [1.2, 5.67, 22.68], [-1.31, 7.66, 23.47], [-1.3, 11.3, 24.55], [-3.54, 9.31, 25.22], [1.42, 6.76, 25.54], [-1.31, 8.26, 27.18], [3.79, 6.09, 28.41], [1.37, 4.46, 27.79], [-1.2, 3.54, 6.85], [1.2, 9.53, 7.47], [-3.62, 6.58, 7.49], [3.61, 8.66, 8.96], [-1.21, 5.68, 9.12], [1.2, 11.27, 9.87], [-3.6, 7.48, 11.14], [-1.2, 1.92, 11.81], [-1.2, 4.97, 12.07], [1.2, 10.21, 13.42], [1.2, 13.26, 13.68], [3.61, 7.74, 14.35], [-1.2, 3.94, 15.64], [1.2, 9.46, 16.31], [-3.61, 6.42, 16.57], [3.61, 8.76, 17.92], [-1.2, 5.72, 18.18], [1.2, 11.24, 18.85], [-3.61, 7.44, 20.14], [-1.2, 1.92, 20.81], [-1.2, 4.97, 21.07], [1.2, 10.21, 22.42], [1.2, 13.26, 22.68], [3.76, 7.74, 23.28], [-1.2, 3.91, 24.33], [1.12, 9.64, 25.35], [-3.85, 6.33, 25.81], [-0.88, 2.11, 27.19], [-1.12, 5.44, 26.63], [0.56, 11.1, 27.9], [-1.21, 3.63, 41.15], [-2.93, 6.2, 41.15], [0.33, 1.12, 39.74], [2.73, 9.98, 38.85], [0.33, 3.65, 38.86], [-2.07, 4.92, 38.23], [-3.67, 7.47, 36.72], [-0.48, 2.37, 36.72], [-2.07, 4.91, 35.25], [0.33, 3.65, 34.49], [2.73, 9.97, 34.53], [0.31, 1.12, 33.68], [-1.26, 3.67, 32.32], [-2.88, 6.15, 32.35], [0.09, 1.01, 30.4], [2.7, 10.06, 30.09], [0.35, 3.63, 30.27], [-1.85, 5.05, 29.18], [3.6, 6.16, 41.15], [1.88, 8.73, 41.15], [0.33, 11.24, 39.74], [2.73, 4.92, 38.85], [0.33, 13.77, 38.86], [2.73, 7.45, 38.23], [1.14, 10.0, 36.72], [-0.48, 12.48, 36.72], [2.74, 7.44, 35.25], [0.33, 13.77, 34.49], [2.73, 4.91, 34.53], [0.34, 11.24, 33.8], [3.6, 6.24, 32.24], [1.93, 8.69, 32.25], [0.41, 11.27, 30.91], [2.9, 4.87, 30.18], [0.52, 13.68, 30.05], [1.82, 8.08, 28.61], [-1.21, 8.69, 41.15], [1.88, 3.67, 41.15], [0.33, 6.18, 39.74], [-2.08, 7.45, 38.85], [0.33, 8.71, 38.86], [-2.07, 9.98, 38.23], [1.14, 4.94, 36.72], [-0.48, 7.42, 36.72], [-2.07, 9.97, 35.25], [0.33, 8.71, 34.49], [-2.07, 7.44, 34.53], [0.35, 6.18, 33.72], [-1.3, 8.73, 32.4], [1.92, 3.65, 32.35], [0.43, 6.22, 30.67], [-2.13, 7.46, 30.3], [0.16, 8.8, 30.28], [-2.12, 9.95, 29.56]], "relaxed_positions_A": [[-1.2, 11.13, 6.85], [1.2, 1.94, 7.47], [1.19, 6.58, 7.49], [-1.2, 8.66, 8.96], [-1.21, 13.27, 9.12], [1.2, 3.68, 9.87], [1.21, 7.48, 11.14], [-1.2, 9.51, 11.81], [-1.2, 12.56, 12.07], [1.2, 2.62, 13.42], [1.2, 5.67, 13.68], [-1.2, 7.74, 14.35], [-1.2, 11.53, 15.64], [-3.61, 9.46, 16.31], [1.2, 6.42, 16.57], [-1.2, 8.76, 17.92], [3.61, 5.72, 18.18], [1.2, 3.65, 18.85], [1.2, 7.44, 20.14], [-1.2, 9.51, 20.81], [-1.2, 12.56, 21.07], [1.2, 2.62, 22.42], [1.2, 5.67, 22.68], [-1.33, 7.67, 23.47], [-1.32, 11.3, 24.56], [-3.56, 9.27, 25.21], [1.41, 6.76, 25.52], [-1.3, 8.26, 27.18], [3.8, 6.1, 28.48], [1.39, 4.52, 27.83], [-1.2, 3.54, 6.85], [1.2, 9.53, 7.47], [-3.62, 6.58, 7.49], [3.61, 8.66, 8.96], [-1.21, 5.68, 9.12], [1.2, 11.27, 9.87], [-3.6, 7.48, 11.14], [-1.2, 1.92, 11.81], [-1.2, 4.97, 12.07], [1.2, 10.21, 13.42], [1.2, 13.26, 13.68], [3.61, 7.74, 14.35], [-1.2, 3.94, 15.64], [1.2, 9.46, 16.31], [-3.61, 6.42, 16.57], [3.61, 8.76, 17.92], [-1.2, 5.72, 18.18], [1.2, 11.24, 18.85], [-3.61, 7.44, 20.14], [-1.2, 1.92, 20.81], [-1.2, 4.97, 21.07], [1.2, 10.21, 22.42], [1.2, 13.26, 22.68], [3.77, 7.74, 23.27], [-1.2, 3.91, 24.34], [1.11, 9.64, 25.36], [-3.84, 6.3, 25.82], [-0.88, 2.17, 27.21], [-1.12, 5.42, 26.65], [0.57, 11.09, 27.92], [-1.21, 3.63, 41.2], [-2.93, 6.21, 41.19], [0.33, 1.13, 39.79], [2.74, 9.98, 38.89], [0.33, 3.66, 38.91], [-2.07, 4.92, 38.28], [-3.67, 7.47, 36.76], [-0.48, 2.37, 36.76], [-2.07, 4.92, 35.3], [0.33, 3.66, 34.54], [2.74, 9.98, 34.58], [0.32, 1.12, 33.74], [-1.25, 3.65, 32.34], [-2.87, 6.17, 32.38], [0.11, 1.01, 30.4], [2.71, 10.06, 30.11], [0.36, 3.62, 30.29], [-1.83, 5.05, 29.21], [3.6, 6.16, 41.2], [1.88, 8.74, 41.19], [0.33, 11.25, 39.79], [2.74, 4.92, 38.89], [0.33, 13.78, 38.91], [2.74, 7.45, 38.28], [1.14, 10.0, 36.76], [-0.48, 12.49, 36.76], [2.74, 7.45, 35.3], [0.33, 13.78, 34.54], [2.74, 4.92, 34.58], [0.33, 11.25, 33.82], [3.62, 6.25, 32.28], [1.93, 8.7, 32.26], [0.42, 11.27, 30.92], [2.9, 4.89, 30.22], [0.56, 13.68, 30.07], [1.83, 8.08, 28.62], [-1.21, 8.69, 41.2], [1.88, 3.68, 41.19], [0.33, 6.19, 39.79], [-2.07, 7.45, 38.89], [0.33, 8.72, 38.91], [-2.07, 9.98, 38.28], [1.14, 4.94, 36.76], [-0.48, 7.43, 36.76], [-2.07, 9.98, 35.3], [0.33, 8.72, 34.54], [-2.07, 7.45, 34.58], [0.34, 6.19, 33.75], [-1.29, 8.73, 32.42], [1.93, 3.65, 32.38], [0.45, 6.23, 30.68], [-2.13, 7.48, 30.32], [0.16, 8.8, 30.29], [-2.12, 9.97, 29.56]], "largest_force_eV_per_A": 0.035}, "notes_on_the_results": {"warnings": ["The joined cell has rearranged, moving an atom of Si in Ca₂Si by 1.4 Å and an atom of Sn in CoSn₂ by 1.3 Å, and another search could end elsewhere.", "The crystals have begun to react or mix, and the values include that. These atoms have lost at least half of their shortest bonds to their own crystal, and are bonded to the other: 1 Si of Ca₂Si (from Ca to Co) and 1 Sn of CoSn₂ (from Co to Si)."]}, "run_times": ["structure search with the learned potential PET-MAD and D3 (114 atoms): 172 s on 16 vCPUs (Intel Xeon).", "r²SCAN+rVV10 potentials and edges of a bulk crystal in our DFT code (12 atoms): 7 s on 16 vCPUs (AMD EPYC).", "HSE06 band edges of a bulk crystal in our DFT code (12 atoms): 19 s on 16 vCPUs (Intel Xeon).", "r²SCAN+rVV10 relaxation of a slab in our DFT code, 7 runs (54 to 114 atoms): 31 to 376 s each on 16 vCPUs (AMD EPYC, Intel Xeon).", "r²SCAN+rVV10 single point of a slab in our DFT code, 7 runs (54 to 114 atoms): 33 to 718 s each on 16 vCPUs (AMD EPYC, Intel Xeon)."]}